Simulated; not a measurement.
{"reaction": "Ti(N(CH3)2)2Cl2 + SiCl3 → Ti(N(CH3)2)2Cl + SiCl4", "what": "Abstraction in the gas: SiCl3 takes Cl from Ti.", "about": "One reaction of two uncharged molecules in the gas. The first is a precursor for atomic layer or chemical vapour deposition, a fragment of one or the product of its earlier exchanges, and the other a co-reactant, etchant, by-product or radical that it may meet. Such reactions run where doses overlap, and are only analogues of those on a surface. The reaction was listed by rule, so the same pair may react faster in another way, and its molecules may never have been made. Each is taken as a monomer, though some, such as BH3 and many of Al's, dimerise. Formulas show which atoms are joined, and no multiple bonds.", "method": {"program": "PySCF 2.15.1, in Gaussian basis sets with density fitting. Elements beyond Kr have scalar-relativistic core potentials, and lighter ones no relativity.", "search": "The learned potential OrbMol-v2 searched each molecule's shapes, conformers and spins. It sought the path from random guesses with the bonds half made, and by drawing the free molecules together, and followed each saddle down on both sides. Isomers of one complex are taken to interconvert freely.", "structures": "The lowest few forms of each molecule and the lowest path's saddles were relaxed in ωB97X-D3(BJ), in def2-TZVP with def2-SVP on C and H. So were that path's intermediates, and the reactants' complex and the deepest one where the potential binds them by over 34 kJ/mol, in one whole spin. That functional also gave the harmonic vibrations (by finite differences), the dipoles, the Mayer bond orders and the Hirshfeld charges, whose free atoms are spherical, spin-restricted Hartree–Fock ones.", "energies": "Single points on those structures in def2-TZVPD, with no counterpoise correction. ωB97M-V is the main method, and each molecule has the spin that is lowest in it. Open shells are unrestricted, and so is a singlet saddle, pair's complex or molecule with a partly filled d shell, where ωB97X-D3(BJ) finds that lower. Those states were tested for stability only in that functional, from which the others start. The d⁰ molecules of Cr, Ru and Os were tested too, unless a doubt says otherwise, but are taken as open shells only where all four functionals prefer that by 8 kJ/mol or more, since exact exchange favours it. Other singlet molecules are restricted and untested. r²SCAN has no exact exchange, and usually puts barriers too low. Spin–orbit coupling is left out, but for the levels of free O, OH and halogen atoms, which are from separate first-order PBE0 runs in our DFT code.", "thermal_terms": "Ideal gases at 1 bar, of rigid rotors with unscaled harmonic vibrations, each in one conformer. The entropy of modes under about 100 cm⁻¹ is damped by Grimme's formula. All the methods share these terms.", "rates": "Transition-state theory from the free reactants over each saddle, with Eckart's tunnelling. That is in series with their meeting, as hard spheres 5 Å across, and with the products' parting, by detailed balance with such a meeting (or for a single product, with its falling apart at kT/h). They're forward rates, in the limit of high pressure, with any complex in a steady state. An error of 10 kJ/mol changes one eightfold at 300 °C. The shared entropies' error can be tenfold too, and isn't in the spread."}, "known_errors": ["Against measurements on small molecules, ωB97M-V missed three of our five marks. Its reaction enthalpies are off by 7 kJ/mol on average (8%) in 27 cases with no transition metal, which passed, and by 20 (24%) in 14 with one, which missed. Its 16 rates of abstraction are off threefold on average, which passed. Its 12 other rates are off twentyfold, and their changes between like cases by 106%, which missed. The worst are its only two of transition metals: Ti(NMe2)4 with NH3 is ten million times too slow, for no known reason, and Fe(CO)4 with H2, which changes spin, 20,000 times too fast. Its 20 activation energies are off by 7 kJ/mol (42%), which missed. In that order CCSD(T), which lacks that Ti case, is off by 6%, 16%, elevenfold, eightfold and 21%. Four more cases have no calculated rate. Nearly all the rates are of silanes and germanes, and none is of Mo, W, Ru, Rh or Ir, nor of an exchange between centres, a silylation, an addition to an oxo or a transfer of O.", "In 47 random cases with a rate, most of them small, a separate search from other random starts gave one over ten times higher in 1 (2%), by 300,000 times, and over ten times lower in 2.", "DFT refines only the potential's lowest saddle for a stage, unless that fails. "], "molecules": {"Ti(N(CH3)2)2Cl2": {"spin": "singlet", "reacting_bonds": ["Ti–Cl 2.23 Å, order 1.03"], "dipole_D": 4.69, "symmetry_number": 1}, "SiCl3": {"spin": "doublet", "dipole_D": 0.59, "symmetry_number": 3}, "Ti(N(CH3)2)2Cl": {"spin": "doublet", "dipole_D": 3.63, "symmetry_number": 2}, "SiCl4": {"spin": "singlet", "reacting_bonds": ["Si–Cl 2.02 Å, order 1.25"], "charges_e": ["Si +0.34"], "dipole_D": 0.01, "symmetry_number": 12}}, "reaction_enthalpy_at_298_K_kJ_mol": {"ωB97M-V": -43.2, "PW6B95-D3(BJ)": -19.8, "PBE0-D3(BJ)": -15.0, "r²SCAN-D4": 14.2, "range": "57.4 kJ/mol, 249% of their mean size", "signs": "differ"}, "of_which_zero_point_kJ_mol": -0.6, "reaction_entropy_at_298_K_J_mol_K": -13.1, "ωB97M-V_reaction_free_energy_at_1_bar_kJ_mol": {"100 °C": -38.2, "200 °C": -36.7, "300 °C": -35.2, "400 °C": -33.6}, "paths": [{"whole_spin": "doublet", "tries": 224, "path": "The lowest that one search found. A lower one may exist.", "another_search": "Those tries were in two searches, and the other's path is 1.6 powers of ten slower at 300 °C in ωB97M-V.", "stages": [{"saddle_between": "the reactants' complex and the products' complex, by descents on the potential, whose saddle is like this one", "imaginary_mode_cm-1": "144i", "enthalpy_over_the_free_reactants_at_298_K_kJ_mol": {"ωB97M-V": -11.8, "PW6B95-D3(BJ)": -12.6, "PBE0-D3(BJ)": -8.0, "r²SCAN-D4": 6.7, "range": "19.3 kJ/mol, 197% of their mean size", "signs": "differ"}, "of_which_zero_point_kJ_mol": 3.3, "entropy_at_298_K_J_mol_K": -203.4, "parting": ["Ti–Cl 2.46 Å, order 0.49"], "forming": ["Si–Cl 2.14 Å, order 0.90"], "other_bonds_between_the_two": ["Ti–Cl 3.20 Å, order 0.12", "Ti–Si 2.79 Å, order 0.38"], "charge_on_the_first_reactants_atoms_e": -0.09, "spin_on_them": 0.77, "structure_Å": "Ti 0.00 0.00 0.00; C 1.55 0.27 -2.57; H 2.50 -0.26 -2.74; H 1.55 1.20 -3.17; H 0.74 -0.37 -2.96; N 1.35 0.54 -1.16; C 2.43 1.31 -0.56; H 2.54 2.29 -1.05; H 2.22 1.49 0.51; H 3.39 0.77 -0.62; C -1.83 -1.68 -1.71; H -2.85 -1.35 -1.99; H -1.15 -1.35 -2.51; H -1.82 -2.78 -1.68; N -1.44 -1.12 -0.43; C -2.23 -1.62 0.68; H -1.91 -1.14 1.62; H -2.09 -2.71 0.81; H -3.30 -1.41 0.53; Cl -0.82 1.78 1.49; Cl 1.05 -0.92 1.82; Cl -1.51 1.57 -2.34; Si -1.85 2.06 -0.37; Cl -1.75 4.09 -0.44; Cl -3.74 1.49 0.06"}]}], "rates": {"°C": [100, 200, 300, 400], "log10_rate_constant_cm3_per_molecule_and_s": {"ωB97M-V": [-15.5, -15.7, -15.8, -15.8], "PW6B95-D3(BJ)": [-15.4, -15.6, -15.7, -15.8], "PBE0-D3(BJ)": [-16.0, -16.1, -16.1, -16.1], "r²SCAN-D4": [-18.0, -17.7, -17.5, -17.3], "range": [2.6, 2.1, 1.8, 1.5]}, "ωB97M-V_log10_chance_per_collision": [-5.8, -6.1, -6.3, -6.4], "ωB97M-V_limited_at_300_°C_by": "a saddle", "ωB97M-V_tunnelling_factor_at_the_highest_saddle": [1.0, 1.0, 1.0, 1.0]}, "doubts": ["Some of these results are doubtful; see the notes after them."], "notes_on_the_results": {"doubts": ["Its highest saddle lies below the free reactants in electronic energy, where transition-state theory overstates the rate. No barrier was sought on the way into the complex before it."]}, "run_times": ["search over shapes, conformers and spins, with the learned potential OrbMol-v2, 4 runs (4 to 21 atoms): 10 to 84 s each on 4 vCPUs (AMD EPYC, Intel Xeon).", "ωB97X-D3(BJ) relaxations and vibrations, and single points in four functionals, in PySCF, 3 runs (5 to 21 atoms): 105 to 2,756 s each on 8 vCPUs (AMD EPYC).", "ωB97X-D3(BJ) relaxations and vibrations, and single points in four functionals, in PySCF (4 atoms): 217 s on 4 vCPUs (AMD EPYC).", "search for a reaction's path, with the learned potential OrbMol-v2, 2 runs (25 atoms): 1,204 to 1,328 s each on 16 vCPUs (AMD EPYC).", "ωB97X-D3(BJ) saddle search and vibrations, and single points in four functionals, in PySCF, 2 runs (25 atoms): 7,654 to 14,252 s each on 32 vCPUs (AMD EPYC, Intel Xeon).", "ωB97X-D3(BJ) relaxation of a complex, in PySCF, 2 runs (25 atoms): 6,278 to 9,369 s each on 32 vCPUs (AMD EPYC)."]}